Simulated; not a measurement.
{"material": "Fd-3m PrMg₂(110) on Ia-3 In₂O₃(110)", "family": "metals on semiconductors and insulators", "design": {"substrate": "In2O3", "film": "PrMg2", "fit": 1}, "method": "One abrupt interface between two stoichiometric slabs in vacuum, at 0 K, with the film strained to the substrate. Indices are on the axes of each space group's standard setting. Each crystal was relaxed beforehand in r²SCAN+rVV10 in VASP. The learned potential PET-MAD ranked its faces and endings, and with D3 chose the arrangement, and but for magnetic metals and some other magnets set the film's thinning and inner displacements and each slab's far face, which DFT holds as they are. r²SCAN+rVV10 in our DFT code (PAW, 480 eV, dipole correction) relaxed up to 6 Å on each side of the interface, and the same atoms of each slab alone, for up to three pairs of endings. The values are those of the pair with the highest work of separation less the cost of its two cuts, which is the potential's less what the bare slabs gain in DFT. Band edges are those of the unstrained bulk crystals in HSE06, plus any spin–orbit shift from r²SCAN in VASP, lined up by the atoms' potentials in each slab's middle, and followed to the interface along any field there.", "check_against_measurements": {"summary": "The barriers were compared with published measurements on 249 pairs, whatever face was measured and with a pair's two barriers related by its measured gap, and were 0.45 eV off for electrons and 0.53 for holes (root mean square), with the largest misses on wide gaps. Their differences between two substrates under one metal beat predicting none, though for electrons only narrowly without the gaps of over 5 eV, but those between two metals on one substrate didn't: they were 0.44 eV off against 0.38, though 70% of those measured at 0.2 eV or more had the right sign. The works were compared with those of 62 pairs, mostly from liquid drops on ceramics or glass and then raised by 28% (the median by which the solid metals' calculated surface energies exceed their liquids' measured surface tensions), and were 0.76 J/m² too high on average, most of all on nitrides, SiC and diamond, and their differences were worse than predicting none (1.04 against 0.54 J/m²). The dipole is unchecked. Where two metals' barriers were calculated to differ by 0.65 eV or more, the measured difference was typically a third of that, so a ranking of metals is the calculation's, and may not hold in real contacts. The 25 electron barriers that were calculated at 0.6 eV or less, with 1.5 eV or more for holes, were 0.5 eV too low on average. About a fifth of the library was added after this comparison: most of its magnets, ordered alloys and semimetals, every crystal of over 24 atoms, and those with Pr, Nd or a noble gas. Eleven electron barriers with those metals, seven of them Cr's, were then 0.77 eV off, or 0.43 without Cr on BN, which was 2.2 eV too low. Three more were stopped unfinished.", "properties": {"electron barrier": {"bar": "missed, with an error in a change of substrate of 0.63 eV, against a bar of 0.40 and 1.31 for predicting no change", "least_change_taken_as_resolved": "0.65 eV"}, "hole barrier": {"bar": "missed, with an error in a change of substrate of 0.80 eV, against a bar of 0.40 and 1.71 for predicting no change", "least_change_taken_as_resolved": "0.8 eV"}}, "failed": {"a barrier's change between two metals on one substrate": "an error of 0.44 eV, against a bar of 0.40 and 0.38 for predicting no change", "work of separation": "an error in a change of 1.04 J/m², against a bar of 0.45 and 0.54 for predicting no change"}}, "known_limit": "Against measurements of liquid metals on crystals with a gap, this method's works of separation did worse than predicting no change. They are those of ideal, clean faces, and can be many times the measured ones, above all on diamond, SiC and nitrides.", "warnings": ["The 4f electrons of Pr are held in the core, as for a trivalent atom, by pslibrary's PAW files with an added f projector that was set by agreement with VASP.", "Only those faces of In₂O₃ that have small cells were tried, so it may have one of lower energy.", "Nothing tests how far the two crystals would react in time, or whether this interface could be grown. Other faces, endings or oxygen contents can give very different values."], "caution": "Some of these results are doubtful; see the notes after them.", "substrate": {"formula": "In2O3", "space_group": "Ia-3", "lattice_lengths_A": [10.15, 10.15, 10.15], "face": "(110)", "cells_in_the_ending": 1, "outer_planes_before_relaxing": "InO₃, In₃O₂ at 0.4 Å, O at 0.6 Å, In₃O₃ at 2.0 Å", "on_the_relaxed_bare_face": "each element's outermost atom lies at a depth of 0.0 Å for O and 0.3 Å for In", "hse06_gap_eV": 2.6, "r2scan_rvv10_gap_without_spin_orbit_coupling_eV": 1.61, "spin_orbit_coupling_included": true, "bare_ionisation_energy_eV": 7.15, "bare_electron_affinity_eV": 4.54}, "film": {"formula": "PrMg2", "space_group": "Fd-3m", "lattice_lengths_A": [8.689, 8.689, 8.689], "face": "(110)", "cells_in_the_ending": 1, "outer_planes_before_relaxing": "Pr₂Mg₂, Mg₂ at 1.5 Å", "on_the_relaxed_bare_face": "each element's outermost atom lies at a depth of 0.0 Å for Mg and 0.2 Å for Pr", "note": "The lattice lengths are the unstrained crystal's, and the bare levels the strained film's.", "bare_work_function_eV": 3.41}, "fit": "3 cells of PrMg₂(110) on 2 of In₂O₃(110), with [1-1-2] along [001], in 145.7 Å² and 312 atoms; the film is strained by −4.6% and −4.6% in the plane and +4.1% along its normal", "values": {"electron_barrier_eV": -0.53, "hole_barrier_eV": 3.13, "work_of_separation_J_per_m2": 2.98, "shortest_distance_across_A": 1.95, "interface_dipole_eV": -0.61}, "standard_errors": {"electron_barrier_eV": 0.53, "hole_barrier_eV": 0.53, "interface_dipole_eV": 0.53}, "definitions": {"electron_barrier_eV": "The substrate's conduction edge less the Fermi level.", "hole_barrier_eV": "The Fermi level less the substrate's valence edge.", "work_of_separation_J_per_m2": "The energy to part the interface into two relaxed slabs, with the film still strained.", "shortest_distance_across_A": "The shortest distance between an atom of the substrate and one of the film.", "interface_dipole_eV": "How far joining raises the film's levels against the substrate's, from where a common vacuum level puts them.", "standard_errors": "Rough allowances for tied endings, a field in a slab, charge in r²SCAN's bands or a semimetal's gap on the k-mesh. They aren't statistical, and leave out the method's own error."}, "search": ["the learned potential PET-MAD, with D3's dispersion, relaxed 128 placings of 6 pairs of endings, and has a work of separation of 3.08 J/m² for this one", "In₂O₃ ends, before relaxing and in one cell of its face, in InO₃, In₃O₂ at 0.4 Å, O at 0.6 Å, In₃O₃ at 2.0 Å", "PrMg₂ ends, before relaxing and in one cell of its face, in Pr₂Mg₂, Mg₂ at 1.5 Å", "the potential has no spin, and was given La in place of Pr"], "other_endings": ["in the same DFT with In₂O₃ ending in In₃O₃, InO₃ at 0.4 Å, InO₃ at 1.8 Å, In₃O₂ at 2.1 Å and PrMg₂ ending in Mg, Pr₂Mg₂ at 1.5 Å (the cut goes through a plane of Mg₂, and leaves it partly filled, with Mg), which ranks 0.34 J/m² behind: electron barrier −0.66 eV, hole barrier 3.26 eV, dipole −0.20 eV and work of separation 2.63 J/m², with a bare ionisation energy of 7.11 eV for In₂O₃, a bare work function of 3.65 eV for PrMg₂ and Mg–O nearest across (its joined cell's furthest atom, of O, moved 2.07 Å; less sure, for charge in r²SCAN's own bands, a negative barrier, a rearranged joined cell and the start of a reaction or of mixing)"], "bonding": "shortest distance across 1.95 Å (Mg–O, the film's atom first); contacts within 1.17 times their covalent radii and 0.7 Å of both atoms' shortest: Mg–O 4.8 per nm² at 1.95–2.06 Å, Pr–O 11.7 per nm² at 2.21–2.54 Å, Mg–In 2.1 per nm² at 2.98–3.08 Å, Pr–In 1.4 per nm² at 3.14–3.26 Å", "structure": {"cell_A": [[5.86, 8.288, 0.0], [-11.721, 8.288, 0.0], [0.0, 0.0, 48.0]], "symbols": "In O O O In In O O O In O O In O In In O In O O In O O O In In O O O In O O In O In In O In O O In O O O In In O O O In O O In O In In O In O O In O O O In In O O O In O O In O In In O In O O In O O O In In O O O In O O In O In In O In O O In O O O In In O O O In O O In O In In O In O O In O O O In In O O O In O O In O In In O In O O In O O O In In O O O In O O In O In In O In O O In O O O In In O O O In O O In O In In O In O O In O O O In In O O O In O O In O In In O In O O In O O O In In O O O In O O In O In In O In O O In O O O In In O O O In O O In O In In O In O O Mg Mg Pr Pr Mg Mg Mg Mg Pr Pr Mg Mg Mg Mg Pr Pr Mg Mg Mg Mg Pr Pr Mg Mg Mg Mg Pr Pr Mg Mg Mg Mg Pr Pr Mg Mg Mg Mg Pr Pr Mg Mg Mg Mg Pr Pr Mg Mg Mg Mg Pr Pr Mg Mg Mg Mg Pr Pr Mg Mg Mg Mg Pr Pr Mg Mg Mg Mg Pr Pr Mg Mg", "substrate_atoms": 240, "positions_from_the_learned_potential_A": [[-6.92, 11.37, 7.51], [0.32, 7.02, 7.28], [0.9, 1.31, 7.29], [-6.3, 9.34, 7.39], [-4.18, 9.59, 7.59], [1.69, 5.52, 7.56], [5.0, 7.52, 7.58], [-4.88, 11.67, 7.54], [-8.06, 13.13, 7.46], [-1.68, 7.5, 7.73], [0.86, 4.15, 8.87], [-8.12, 10.61, 9.03], [-7.51, 8.44, 8.91], [-5.17, 14.15, 9.16], [1.47, 2.08, 9.21], [-7.3, 14.52, 9.15], [2.29, 6.6, 9.3], [-1.25, 4.02, 9.46], [-3.59, 10.19, 9.59], [-9.59, 8.3, 9.56], [1.68, 5.04, 10.79], [5.02, 7.53, 10.85], [-6.72, 9.05, 10.85], [-7.83, 13.24, 10.87], [-7.52, 11.12, 11.06], [-1.66, 6.98, 11.02], [-5.44, 11.55, 11.12], [1.97, 2.92, 11.18], [-0.42, 5.16, 11.17], [-4.61, 9.46, 11.28], [-0.69, 8.17, 12.48], [1.97, 6.18, 12.55], [4.2, 6.35, 12.56], [-0.43, 2.22, 12.74], [-1.47, 4.14, 12.81], [-7.33, 8.29, 12.81], [-5.43, 14.35, 12.87], [-10.06, 10.22, 13.05], [-7.83, 10.39, 13.06], [-5.17, 8.4, 13.13], [-1.27, 7.11, 14.36], [-5.43, 11.42, 14.44], [-7.83, 13.67, 14.44], [-0.43, 5.05, 14.5], [1.66, 5.46, 14.6], [-4.2, 9.6, 14.6], [1.97, 3.35, 14.7], [0.85, 7.53, 14.76], [-10.87, 9.04, 14.76], [-7.52, 11.53, 14.84], [3.78, 8.29, 16.07], [-2.24, 6.44, 16.13], [-4.59, 12.57, 16.15], [-8.1, 10.02, 16.33], [4.4, 6.22, 16.39], [1.47, 2.07, 16.39], [-0.69, 2.41, 16.46], [1.66, 8.15, 16.63], [2.24, 5.99, 16.65], [-6.71, 12.43, 16.72], [-4.2, 9.18, 17.95], [2.08, 3.39, 18.02], [-0.85, 4.9, 18.03], [-10.76, 9.08, 18.09], [-1.66, 6.97, 18.19], [-7.52, 11.12, 18.19], [0.43, 7.38, 18.29], [4.9, 7.04, 18.35], [-6.29, 9.3, 18.35], [1.27, 5.32, 18.43], [-6.55, 12.32, 19.66], [-3.89, 10.32, 19.72], [1.27, 2.21, 19.74], [2.5, 6.37, 19.92], [-7.33, 8.29, 19.98], [-1.47, 4.14, 19.98], [-8.36, 10.21, 20.05], [-7.13, 14.36, 20.22], [-1.97, 6.25, 20.24], [0.69, 4.26, 20.31], [-7.13, 11.26, 21.54], [0.43, 7.27, 21.61], [-10.76, 9.53, 21.62], [-6.29, 9.19, 21.68], [-4.2, 9.6, 21.78], [1.66, 5.46, 21.78], [4.9, 7.49, 21.88], [-5.01, 11.68, 21.94], [-7.94, 13.19, 21.94], [-1.66, 7.39, 22.02], [0.84, 4.08, 23.18], [-8.17, 10.51, 23.22], [-7.53, 8.39, 23.25], [-5.19, 14.17, 23.53], [1.42, 2.02, 23.51], [4.39, 6.25, 23.48], [2.25, 6.63, 23.64], [-1.3, 3.99, 23.77], [-3.56, 10.14, 23.88], [-9.64, 8.29, 23.94], [1.71, 4.97, 24.91], [4.93, 7.44, 25.36], [-6.78, 9.01, 25.15], [-7.87, 13.09, 24.94], [-7.57, 11.03, 25.16], [-1.71, 6.93, 25.37], [-5.46, 11.41, 25.45], [1.93, 2.78, 25.48], [-0.33, 5.31, 25.28], [-4.66, 9.37, 25.44], [-2.36, 9.29, 28.17], [2.0, 5.8, 26.84], [4.11, 5.98, 26.76], [-0.42, 1.48, 27.45], [-0.63, 4.19, 27.03], [1.34, 7.97, 27.07], [-5.21, 14.05, 29.24], [-9.88, 10.07, 27.39], [-6.24, 11.35, 29.24], [-5.12, 8.76, 27.4], [-3.99, 3.09, 7.51], [-8.47, 7.02, 7.28], [-2.03, 9.59, 7.29], [2.49, 9.34, 7.39], [-1.24, 1.3, 7.59], [-7.1, 5.52, 7.56], [-3.79, 7.52, 7.58], [-1.95, 3.38, 7.54], [-5.13, 4.84, 7.46], [-10.47, 7.5, 7.73], [-2.07, 12.43, 8.87], [0.67, 10.61, 9.03], [1.28, 8.44, 8.91], [-2.24, 5.87, 9.16], [-1.46, 10.37, 9.21], [-4.37, 6.23, 9.15], [-6.5, 6.6, 9.3], [-4.18, 12.31, 9.46], [-0.66, 1.9, 9.59], [-0.8, 8.3, 9.56], [-7.11, 5.04, 10.79], [-3.77, 7.53, 10.85], [2.07, 9.05, 10.85], [-4.9, 4.95, 10.87], [1.27, 11.12, 11.06], [-4.59, 15.26, 11.02], [-2.51, 3.26, 11.12], [-0.96, 11.21, 11.18], [-3.35, 13.45, 11.17], [4.18, 9.46, 11.28], [-9.48, 8.17, 12.48], [-6.82, 6.18, 12.55], [-4.59, 6.35, 12.56], [-3.36, 10.51, 12.74], [-4.4, 12.43, 12.81], [1.47, 8.29, 12.81], [-2.5, 6.06, 12.87], [-1.27, 10.22, 13.05], [0.96, 10.39, 13.06], [3.62, 8.4, 13.13], [-10.06, 7.11, 14.36], [-2.5, 3.13, 14.44], [-4.9, 5.39, 14.44], [-3.36, 13.34, 14.5], [-7.13, 5.46, 14.6], [-1.27, 1.31, 14.6], [-0.96, 11.64, 14.7], [-7.94, 7.53, 14.76], [-2.08, 9.04, 14.76], [1.27, 11.53, 14.84], [-5.01, 8.29, 16.07], [-5.17, 14.73, 16.13], [-1.66, 4.28, 16.15], [0.69, 10.02, 16.33], [-4.4, 6.22, 16.39], [-1.47, 10.36, 16.39], [-3.62, 10.7, 16.46], [-7.13, 8.15, 16.63], [-6.55, 5.99, 16.65], [-3.78, 4.15, 16.72], [-1.27, 0.9, 17.95], [-0.85, 11.67, 18.02], [-3.78, 13.19, 18.03], [-1.97, 9.08, 18.09], [-4.59, 15.26, 18.19], [1.27, 11.12, 18.19], [-8.36, 7.38, 18.29], [-3.89, 7.04, 18.35], [2.5, 9.3, 18.35], [-1.66, 13.61, 18.43], [-3.62, 4.03, 19.66], [-0.96, 2.04, 19.72], [-1.66, 10.5, 19.74], [-6.29, 6.37, 19.92], [1.47, 8.29, 19.98], [-4.4, 12.43, 19.98], [0.43, 10.21, 20.05], [-4.2, 6.08, 20.22], [-4.9, 14.54, 20.24], [-2.24, 12.54, 20.31], [1.66, 11.26, 21.54], [-8.36, 7.27, 21.61], [-1.97, 9.53, 21.62], [2.5, 9.19, 21.68], [-1.27, 1.31, 21.78], [-7.13, 5.46, 21.78], [-3.89, 7.49, 21.88], [-2.08, 3.39, 21.94], [-5.01, 4.9, 21.94], [-10.45, 7.39, 22.02], [-2.07, 12.43, 23.34], [0.77, 10.59, 23.46], [1.29, 8.48, 23.35], [-2.27, 5.89, 23.53], [-1.4, 10.38, 23.62], [-4.4, 6.19, 23.56], [-6.53, 6.56, 23.63], [-4.19, 12.3, 23.86], [-0.71, 1.78, 23.86], [-0.83, 8.31, 24.04], [-7.12, 5.1, 25.13], [-3.79, 7.45, 25.33], [2.18, 9.11, 25.42], [-4.92, 4.96, 25.29], [1.39, 11.21, 25.6], [-4.64, 15.28, 25.3], [-2.24, 3.29, 25.63], [-0.91, 11.21, 25.69], [-3.4, 13.56, 25.63], [-1.58, 1.19, 25.69], [-10.11, 7.71, 27.25], [-6.98, 6.4, 26.87], [-4.74, 6.41, 27.11], [-3.74, 11.8, 27.95], [-5.73, 12.38, 27.4], [-7.28, 8.53, 27.25], [-1.94, 6.13, 27.44], [-1.44, 11.19, 27.78], [-4.16, 2.95, 27.87], [3.42, 7.63, 28.14], [0.5, 5.78, 40.72], [-4.49, 7.12, 40.72], [-4.53, 4.01, 39.13], [-7.28, 6.14, 39.13], [-2.97, 9.22, 39.12], [-1.99, 6.46, 39.12], [-4.45, 7.14, 37.53], [0.47, 5.77, 37.54], [-1.58, 8.16, 35.94], [-2.4, 4.77, 35.94], [-5.9, 5.08, 35.95], [-6.87, 7.84, 35.94], [0.46, 5.77, 34.35], [-4.43, 7.15, 34.32], [-4.56, 3.98, 32.73], [-7.26, 6.05, 32.71], [-2.97, 9.18, 32.66], [-1.96, 6.44, 32.69], [-4.39, 6.99, 31.18], [0.55, 5.7, 31.21], [-1.29, 7.65, 29.05], [-2.94, 4.47, 28.95], [-6.04, 5.08, 29.54], [-7.03, 7.8, 30.09], [-1.46, 11.31, 40.72], [-6.44, 12.65, 40.72], [-6.48, 9.54, 39.13], [-9.23, 11.67, 39.13], [-4.93, 14.74, 39.12], [-3.95, 11.98, 39.12], [-6.41, 12.67, 37.53], [-1.48, 11.29, 37.54], [-3.54, 13.68, 35.94], [-4.35, 10.29, 35.94], [-7.85, 10.6, 35.95], [2.9, 5.08, 35.94], [-1.51, 11.25, 34.34], [-6.33, 12.69, 34.38], [-6.48, 9.69, 32.78], [-9.12, 11.84, 32.69], [-4.88, 14.76, 32.77], [-3.93, 11.97, 32.71], [-6.13, 12.89, 30.54], [-1.45, 11.22, 31.1], [-3.14, 14.05, 28.15], [-4.35, 9.94, 29.21], [-8.05, 10.69, 29.52], [1.85, 4.88, 28.58], [-9.27, 8.54, 40.72], [3.32, 9.89, 40.72], [3.29, 6.78, 39.13], [0.54, 8.9, 39.13], [-1.02, 3.69, 39.12], [-0.04, 0.93, 39.12], [3.36, 9.91, 37.53], [-9.3, 8.53, 37.54], [0.37, 2.63, 35.94], [-6.3, 15.82, 35.94], [1.92, 7.84, 35.95], [0.94, 10.6, 35.94], [-9.29, 8.57, 34.35], [3.36, 9.92, 34.4], [3.42, 6.75, 32.94], [0.52, 8.88, 32.65], [-1.04, 3.72, 32.83], [-0.06, 0.95, 32.83], [3.31, 9.92, 31.4], [-9.4, 8.74, 31.31], [0.08, 2.67, 29.82], [-6.09, 16.1, 28.88], [2.38, 7.64, 29.85], [0.98, 10.29, 29.45]], "relaxed_positions_A": [[-6.92, 11.37, 7.51], [0.32, 7.02, 7.28], [0.9, 1.31, 7.29], [-6.3, 9.34, 7.39], [-4.18, 9.59, 7.59], [1.69, 5.52, 7.56], [5.0, 7.52, 7.58], [-4.88, 11.67, 7.54], [-8.06, 13.13, 7.46], [-1.68, 7.5, 7.73], [0.86, 4.15, 8.87], [-8.12, 10.61, 9.03], [-7.51, 8.44, 8.91], [-5.17, 14.15, 9.16], [1.47, 2.08, 9.21], [-7.3, 14.52, 9.15], [2.29, 6.6, 9.3], [-1.25, 4.02, 9.46], [-3.59, 10.19, 9.59], [-9.59, 8.3, 9.56], [1.68, 5.04, 10.79], [5.02, 7.53, 10.85], [-6.72, 9.05, 10.85], [-7.83, 13.24, 10.87], [-7.52, 11.12, 11.06], [-1.66, 6.98, 11.02], [-5.44, 11.55, 11.12], [1.97, 2.92, 11.18], [-0.42, 5.16, 11.17], [-4.61, 9.46, 11.28], [-0.69, 8.17, 12.48], [1.97, 6.18, 12.55], [4.2, 6.35, 12.56], [-0.43, 2.22, 12.74], [-1.47, 4.14, 12.81], [-7.33, 8.29, 12.81], [-5.43, 14.35, 12.87], [-10.06, 10.22, 13.05], [-7.83, 10.39, 13.06], [-5.17, 8.4, 13.13], [-1.27, 7.11, 14.36], [-5.43, 11.42, 14.44], [-7.83, 13.67, 14.44], [-0.43, 5.05, 14.5], [1.66, 5.46, 14.6], [-4.2, 9.6, 14.6], [1.97, 3.35, 14.7], [0.85, 7.53, 14.76], [-10.87, 9.04, 14.76], [-7.52, 11.53, 14.84], [3.78, 8.29, 16.07], [-2.24, 6.44, 16.13], [-4.59, 12.57, 16.15], [-8.1, 10.02, 16.33], [4.4, 6.22, 16.39], [1.47, 2.07, 16.39], [-0.69, 2.41, 16.46], [1.66, 8.15, 16.63], [2.24, 5.99, 16.65], [-6.71, 12.43, 16.72], [-4.2, 9.18, 17.95], [2.08, 3.39, 18.02], [-0.85, 4.9, 18.03], [-10.76, 9.08, 18.09], [-1.66, 6.97, 18.19], [-7.52, 11.12, 18.19], [0.43, 7.38, 18.29], [4.9, 7.04, 18.35], [-6.29, 9.3, 18.35], [1.27, 5.32, 18.43], [-6.55, 12.32, 19.66], [-3.89, 10.32, 19.72], [1.27, 2.21, 19.74], [2.5, 6.37, 19.92], [-7.33, 8.29, 19.98], [-1.47, 4.14, 19.98], [-8.36, 10.21, 20.05], [-7.13, 14.36, 20.22], [-1.97, 6.25, 20.24], [0.69, 4.26, 20.31], [-7.13, 11.26, 21.54], [0.43, 7.27, 21.61], [-10.76, 9.53, 21.62], [-6.29, 9.19, 21.68], [-4.2, 9.6, 21.78], [1.66, 5.46, 21.78], [4.9, 7.49, 21.88], [-5.01, 11.68, 21.94], [-7.94, 13.19, 21.94], [-1.66, 7.39, 22.02], [0.82, 4.09, 23.19], [-8.17, 10.5, 23.21], [-7.53, 8.38, 23.27], [-5.2, 14.16, 23.52], [1.41, 2.03, 23.53], [4.36, 6.24, 23.49], [2.22, 6.61, 23.63], [-1.34, 3.98, 23.83], [-3.59, 10.14, 23.88], [-9.66, 8.28, 23.92], [1.66, 4.96, 24.96], [4.87, 7.4, 25.3], [-6.75, 9.0, 25.14], [-7.92, 13.05, 24.92], [-7.59, 11.0, 25.18], [-1.55, 7.06, 25.46], [-5.47, 11.4, 25.48], [1.94, 2.72, 25.51], [-0.38, 5.13, 25.43], [-4.64, 9.35, 25.49], [-2.19, 9.35, 28.28], [2.07, 5.99, 26.78], [4.18, 5.96, 26.7], [-0.61, 1.14, 27.39], [-0.7, 4.07, 27.2], [0.94, 7.91, 26.95], [-5.16, 13.96, 29.24], [-10.15, 10.04, 27.41], [-6.23, 11.3, 29.28], [-5.1, 8.73, 27.46], [-3.99, 3.09, 7.51], [-8.47, 7.02, 7.28], [-2.03, 9.59, 7.29], [2.49, 9.34, 7.39], [-1.24, 1.3, 7.59], [-7.1, 5.52, 7.56], [-3.79, 7.52, 7.58], [-1.95, 3.38, 7.54], [-5.13, 4.84, 7.46], [-10.47, 7.5, 7.73], [-2.07, 12.43, 8.87], [0.67, 10.61, 9.03], [1.28, 8.44, 8.91], [-2.24, 5.87, 9.16], [-1.46, 10.37, 9.21], [-4.37, 6.23, 9.15], [-6.5, 6.6, 9.3], [-4.18, 12.31, 9.46], [-0.66, 1.9, 9.59], [-0.8, 8.3, 9.56], [-7.11, 5.04, 10.79], [-3.77, 7.53, 10.85], [2.07, 9.05, 10.85], [-4.9, 4.95, 10.87], [1.27, 11.12, 11.06], [-4.59, 15.26, 11.02], [-2.51, 3.26, 11.12], [-0.96, 11.21, 11.18], [-3.35, 13.45, 11.17], [4.18, 9.46, 11.28], [-9.48, 8.17, 12.48], [-6.82, 6.18, 12.55], [-4.59, 6.35, 12.56], [-3.36, 10.51, 12.74], [-4.4, 12.43, 12.81], [1.47, 8.29, 12.81], [-2.5, 6.06, 12.87], [-1.27, 10.22, 13.05], [0.96, 10.39, 13.06], [3.62, 8.4, 13.13], [-10.06, 7.11, 14.36], [-2.5, 3.13, 14.44], [-4.9, 5.39, 14.44], [-3.36, 13.34, 14.5], [-7.13, 5.46, 14.6], [-1.27, 1.31, 14.6], [-0.96, 11.64, 14.7], [-7.94, 7.53, 14.76], [-2.08, 9.04, 14.76], [1.27, 11.53, 14.84], [-5.01, 8.29, 16.07], [-5.17, 14.73, 16.13], [-1.66, 4.28, 16.15], [0.69, 10.02, 16.33], [-4.4, 6.22, 16.39], [-1.47, 10.36, 16.39], [-3.62, 10.7, 16.46], [-7.13, 8.15, 16.63], [-6.55, 5.99, 16.65], [-3.78, 4.15, 16.72], [-1.27, 0.9, 17.95], [-0.85, 11.67, 18.02], [-3.78, 13.19, 18.03], [-1.97, 9.08, 18.09], [-4.59, 15.26, 18.19], [1.27, 11.12, 18.19], [-8.36, 7.38, 18.29], [-3.89, 7.04, 18.35], [2.5, 9.3, 18.35], [-1.66, 13.61, 18.43], [-3.62, 4.03, 19.66], [-0.96, 2.04, 19.72], [-1.66, 10.5, 19.74], [-6.29, 6.37, 19.92], [1.47, 8.29, 19.98], [-4.4, 12.43, 19.98], [0.43, 10.21, 20.05], [-4.2, 6.08, 20.22], [-4.9, 14.54, 20.24], [-2.24, 12.54, 20.31], [1.66, 11.26, 21.54], [-8.36, 7.27, 21.61], [-1.97, 9.53, 21.62], [2.5, 9.19, 21.68], [-1.27, 1.31, 21.78], [-7.13, 5.46, 21.78], [-3.89, 7.49, 21.88], [-2.08, 3.39, 21.94], [-5.01, 4.9, 21.94], [-10.45, 7.39, 22.02], [-2.09, 12.45, 23.32], [0.78, 10.62, 23.44], [1.27, 8.48, 23.35], [-2.22, 5.92, 23.58], [-1.41, 10.4, 23.6], [-4.35, 6.18, 23.61], [-6.51, 6.56, 23.6], [-4.21, 12.29, 23.89], [-0.73, 1.77, 23.86], [-0.84, 8.35, 23.87], [-7.13, 5.13, 25.12], [-3.74, 7.43, 25.42], [2.02, 9.03, 25.44], [-4.95, 4.97, 25.33], [1.32, 11.19, 25.6], [-4.66, 15.29, 25.3], [-2.37, 3.2, 25.61], [-0.97, 11.2, 25.65], [-3.4, 13.58, 25.62], [-1.72, 1.15, 25.64], [-10.12, 7.7, 27.23], [-6.97, 6.47, 26.83], [-4.73, 6.38, 27.14], [-3.74, 11.77, 27.91], [-5.74, 12.36, 27.47], [-7.29, 8.57, 27.23], [-2.14, 5.69, 27.78], [-1.49, 11.26, 27.72], [-4.47, 2.82, 27.82], [3.59, 6.69, 28.88], [0.54, 5.73, 40.74], [-4.45, 7.07, 40.74], [-4.48, 3.96, 39.16], [-7.24, 6.09, 39.16], [-2.93, 9.17, 39.15], [-1.95, 6.41, 39.14], [-4.41, 7.09, 37.56], [0.51, 5.71, 37.56], [-1.54, 8.1, 35.97], [-2.36, 4.71, 35.97], [-5.86, 5.02, 35.97], [-6.83, 7.79, 35.97], [0.52, 5.76, 34.37], [-4.38, 7.09, 34.36], [-4.42, 3.97, 32.82], [-7.27, 6.02, 32.77], [-2.96, 9.15, 32.67], [-1.93, 6.41, 32.67], [-4.4, 6.95, 31.19], [0.66, 5.83, 31.36], [-1.39, 7.43, 29.05], [-3.13, 4.14, 29.07], [-6.11, 5.04, 29.55], [-7.0, 7.76, 30.09], [-1.42, 11.25, 40.74], [-6.4, 12.6, 40.74], [-6.44, 9.49, 39.16], [-9.19, 11.61, 39.16], [-4.89, 14.69, 39.15], [-3.91, 11.93, 39.14], [-6.36, 12.62, 37.56], [-1.44, 11.24, 37.56], [-3.5, 13.63, 35.97], [-4.31, 10.24, 35.97], [-7.81, 10.55, 35.97], [2.94, 5.03, 35.97], [-1.47, 11.21, 34.38], [-6.31, 12.62, 34.38], [-6.39, 9.52, 32.9], [-9.13, 11.65, 32.74], [-4.82, 14.69, 32.83], [-3.91, 11.9, 32.78], [-5.99, 12.8, 30.57], [-1.43, 11.22, 31.17], [-3.13, 14.04, 28.07], [-4.26, 9.91, 29.23], [-8.06, 10.65, 29.44], [2.16, 5.24, 28.64], [-9.23, 8.49, 40.74], [3.37, 9.83, 40.74], [3.33, 6.72, 39.16], [0.58, 8.85, 39.16], [-0.98, 3.64, 39.15], [0.0, 0.88, 39.14], [3.4, 9.85, 37.56], [-9.26, 8.48, 37.56], [0.41, 2.58, 35.97], [-6.26, 15.76, 35.97], [1.96, 7.79, 35.97], [0.98, 10.55, 35.97], [-9.25, 8.49, 34.39], [3.41, 9.87, 34.42], [3.5, 6.77, 32.96], [0.55, 8.92, 32.69], [-0.98, 3.69, 32.92], [0.0, 0.91, 32.86], [3.42, 9.9, 31.4], [-9.36, 8.65, 31.31], [0.36, 2.92, 30.06], [-6.08, 16.04, 29.0], [2.27, 7.76, 29.84], [0.73, 10.07, 29.35]], "largest_force_eV_per_A": 0.063}, "notes_on_the_results": {"warnings": ["The Fermi level has reached r²SCAN's own conduction band, whose carriers hold it back, so the barriers are less sure. The edges are read just behind the relaxed atoms.", "A negative barrier's size isn't reliable, since the edges were corrected after the charge had settled, and the k-mesh misses the band's extremum. It means that there is little or no barrier, and that the other is about the gap.", "The joined cell has rearranged, moving an atom of O in In₂O₃ by 2.6 Å and an atom of Pr in PrMg₂ by 1.6 Å, and another search could end elsewhere.", "The crystals have begun to react or mix, and the values include that. These atoms have lost at least half of their shortest bonds to their own crystal, and are bonded to the other: 1 O of In₂O₃ (from In to Pr), 1 In of In₂O₃ (from O to Pr) and 4 O of In₂O₃ (from In to Mg)."]}, "run_times": ["structure search with the learned potential PET-MAD and D3 (312 atoms): 2,397 s on 16 vCPUs (AMD EPYC).", "r²SCAN+rVV10 potentials and edges of a bulk crystal in our DFT code (40 atoms): 42 s on 16 vCPUs (Intel Xeon).", "HSE06 band edges of a bulk crystal in our DFT code (40 atoms): 15 s on 60 vCPUs (AMD EPYC).", "r²SCAN+rVV10 relaxation of a slab in our DFT code, 7 runs (72 to 312 atoms): 52 to 3,778 s each on 16 vCPUs (AMD EPYC, Intel Xeon).", "r²SCAN+rVV10 single point of a slab in our DFT code, 2 runs (312 atoms): 573 to 773 s each on 60 vCPUs (Intel Xeon).", "r²SCAN+rVV10 single point of a slab in our DFT code, 4 runs (72 to 240 atoms): 85 to 340 s each on 16 vCPUs (AMD EPYC, Intel Xeon)."]}